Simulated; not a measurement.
{"material": "amorphous La₅₈Si₄₂ oxide", "family": "silicate, aluminate and oxynitride glasses", "design": {"Al": 0, "Mg": 0, "Sr": 0, "La": 58, "Y": 0, "Sc": 0, "Ta": 0, "Ti": 0, "nitrogen": 0}, "nominal_atomic_percent": {"La": 21.4, "Si": 15.5, "O": 63.1}, "method": "One small cell of this glass, which a learned potential quenched from the melt. r²SCAN in the DFT code relaxed the atoms without spin, in a cell whose volume the potential had set, and HSE06 was run on the result. A gap lies between a cell's highest filled and lowest empty levels at Γ, so tail and defect states count. The formation energy is from the elements' crystals and O₂ and N₂ molecules, with no correction. The quench is many orders of magnitude faster than any real melt's, and the glass has no hydrogen or pores, so a deposited film may be denser or lighter. This composition may crystallise or unmix when it is really melted.", "check_against_measurements": "None of these values has been checked against measurements.", "atoms_in_the_cell": {"La": 18, "O": 53, "Si": 13}, "shows_crystalline_order": false, "formation_energy_ev_per_atom": -3.418, "r2scan_gap_ev": 4.309, "hse06_gap_ev": 5.394, "relaxation": {"converged": true, "steps": 7, "energy_change_ev": -0.137, "largest_force_left_ev_per_angstrom": 0.036}, "structure_from_the_learned_potential": {"cubic_cell_side_angstrom": 10.781, "positions_angstrom": {"La": [[2.781, 5.465, 4.667], [3.764, 2.283, 3.493], [8.815, 9.991, 2.953], [10.19, 3.543, 3.906], [7.051, 6.223, 8.826], [3.842, 1.639, 10.143], [10.197, 6.343, 7.222], [8.195, 10.3, 9.556], [8.205, 2.63, 7.09], [0.971, 10.162, 8.722], [1.67, 8.757, 1.305], [1.653, 9.693, 4.762], [7.38, 2.676, 0.937], [6.99, 5.903, 5.109], [1.412, 2.12, 6.62], [4.895, 0.252, 6.668], [5.019, 5.286, 1.526], [1.279, 4.704, 0.948]], "O": [[7.013, 10.597, 1.214], [10.625, 1.493, 8.686], [1.019, 7.195, 5.376], [5.566, 2.584, 7.392], [3.319, 4.073, 7.296], [4.653, 7.662, 9.175], [3.098, 8.487, 3.107], [7.383, 10.43, 7.238], [1.733, 0.456, 0.346], [5.345, 10.426, 9.233], [10.044, 9.112, 10.692], [0.525, 6.886, 0.412], [6.055, 3.149, 2.846], [0.781, 5.723, 3.206], [8.324, 2.072, 9.575], [2.943, 0.857, 8.187], [10.014, 2.355, 5.824], [6.033, 1.351, 4.767], [7.659, 3.559, 4.908], [7.226, 5.224, 0.283], [9.991, 1.237, 0.505], [0.385, 10.719, 2.546], [10.682, 8.272, 3.258], [4.85, 9.06, 0.658], [0.849, 4.485, 7.655], [8.829, 7.164, 1.212], [3.257, 6.481, 0.356], [1.014, 2.491, 2.07], [10.393, 3.695, 10.341], [7.025, 6.052, 2.722], [0.893, 10.543, 6.553], [9.544, 9.148, 7.786], [6.934, 8.416, 9.875], [1.691, 3.494, 4.736], [7.675, 7.692, 6.727], [3.005, 0.884, 5.112], [4.859, 6.847, 4.133], [3.244, 4.455, 2.551], [5.652, 9.29, 3.122], [2.339, 8.586, 9.795], [8.445, 4.917, 7.367], [9.356, 6.791, 9.393], [2.474, 6.246, 8.575], [9.052, 4.469, 1.963], [9.5, 6.112, 4.748], [5.28, 3.205, 0.203], [4.497, 0.639, 1.766], [2.508, 3.804, 9.778], [8.238, 1.689, 3.154], [4.673, 3.971, 5.157], [8.787, 9.522, 5.116], [4.156, 9.11, 5.396], [5.667, 5.281, 7.154]], "Si": [[9.868, 7.477, 10.75], [2.254, 4.626, 8.425], [0.008, 6.874, 4.075], [5.508, 10.166, 1.721], [8.346, 9.215, 6.642], [4.883, 3.916, 6.769], [5.403, 8.958, 9.893], [9.958, 2.25, 9.924], [8.121, 5.735, 1.58], [3.151, 7.201, 9.701], [6.976, 2.388, 3.979], [4.502, 8.425, 3.971], [0.638, 1.073, 1.396]]}}, "structure_relaxed_by_dft": {"cubic_cell_side_angstrom": 10.781, "positions_angstrom": {"La": [[2.764, 5.459, 4.692], [3.742, 2.28, 3.476], [8.811, 10.006, 2.96], [10.184, 3.524, 3.897], [7.052, 6.209, 8.819], [3.831, 1.644, 10.157], [10.214, 6.334, 7.251], [8.194, 10.302, 9.559], [8.198, 2.573, 7.042], [0.968, 10.179, 8.713], [1.671, 8.728, 1.298], [1.661, 9.687, 4.76], [7.399, 2.768, 0.91], [7.012, 5.922, 5.126], [1.437, 2.117, 6.622], [4.885, 0.257, 6.641], [5.011, 5.322, 1.56], [1.219, 4.705, 0.964]], "O": [[7.019, 10.569, 1.247], [10.619, 1.513, 8.655], [1.011, 7.209, 5.389], [5.608, 2.556, 7.369], [3.339, 3.955, 7.352], [4.675, 7.661, 9.206], [3.102, 8.449, 3.092], [7.399, 10.449, 7.249], [1.726, 0.377, 0.317], [5.349, 10.426, 9.283], [10.062, 9.126, 10.688], [0.48, 6.883, 0.422], [6.05, 3.168, 2.834], [0.786, 5.748, 3.218], [8.302, 2.066, 9.545], [2.97, 0.846, 8.189], [10.019, 2.34, 5.791], [6.087, 1.349, 4.772], [7.668, 3.58, 4.891], [7.214, 5.272, 0.32], [10.001, 1.235, 0.474], [0.367, 10.735, 2.528], [10.674, 8.274, 3.265], [4.877, 9.013, 0.688], [0.887, 4.501, 7.642], [8.797, 7.237, 1.217], [3.22, 6.479, 0.351], [1.095, 2.455, 1.983], [10.332, 3.709, 10.336], [7.044, 6.1, 2.757], [0.904, 10.528, 6.543], [9.562, 9.166, 7.762], [6.948, 8.417, 9.872], [1.666, 3.477, 4.727], [7.658, 7.7, 6.76], [3.035, 0.912, 5.139], [4.873, 6.834, 4.139], [3.227, 4.471, 2.55], [5.649, 9.293, 3.158], [2.314, 8.55, 9.753], [8.439, 4.92, 7.358], [9.322, 6.821, 9.4], [2.577, 6.205, 8.546], [9.095, 4.565, 1.962], [9.503, 6.135, 4.774], [5.291, 3.242, 0.196], [4.481, 0.601, 1.761], [2.454, 3.794, 9.812], [8.248, 1.736, 3.132], [4.645, 3.93, 5.17], [8.717, 9.5, 5.103], [4.124, 9.086, 5.391], [5.647, 5.259, 7.155]], "Si": [[9.84, 7.505, 10.756], [2.284, 4.595, 8.433], [0.009, 6.885, 4.093], [5.51, 10.144, 1.74], [8.336, 9.215, 6.656], [4.892, 3.879, 6.774], [5.423, 8.954, 9.926], [9.928, 2.26, 9.899], [8.121, 5.8, 1.601], [3.166, 7.191, 9.689], [6.975, 2.414, 3.96], [4.49, 8.402, 3.969], [0.647, 1.046, 1.346]]}}, "run_times": ["a learned potential's quench at 7 K/ps in LAMMPS, 4 melts to a run, 4 runs (401 atoms): 3,393 to 3,987 s each on 4 vCPUs (AMD EPYC).", "a learned potential's quench of 6 small cells in LAMMPS (84 atoms): 252 s on 4 vCPUs (AMD EPYC).", "r²SCAN relaxation, 6 runs (84 atoms): 30 to 91 s each on 16 vCPUs (AMD EPYC).", "r²SCAN single point, 6 runs (84 atoms): 10 to 13 s each on 16 vCPUs (AMD EPYC).", "HSE06 single point, 6 runs (84 atoms): 21 to 32 s each on 16 vCPUs (AMD EPYC)."]}